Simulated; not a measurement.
{"property": "structure and energy of a dislocation's core", "host": "SiC", "host_structure": "zinc-blende", "dislocation": "perfect 60° dislocation", "burgers_vector": "1/2⟨110⟩, 3.08 Å long", "line": "⟨110⟩", "glide_plane": "{111}", "form": "another bonding, which relaxed from the start 'shuffle set, with a fivefold column'", "series": "The perfect 60° dislocation by host and by form, and the dislocations of 3C-SiC.", "cell": "A periodic cell of 288 atoms, 6.2 Å long along the line, has two straight dislocations of opposite sign. Each lies 14 Å from the nearest other, and the cell was strained to cancel its mean stress, except along the line. They were begun undissociated, and the cell is too small for widely split partials. The two cores are chemically unlike.", "method": "Plane-wave PAW DFT, at 0 K, with no vibrations or spin–orbit coupling. Every run has a cutoff of 330 eV (the middle of its fade, and below the program's default for many elements) and Gaussian smearing of 0.01 eV. r²SCAN relaxed the structures, at its own lattice. The values in HSE06 and a dielectric-dependent r²SCAN hybrid (15.3% exact exchange, which is 1/ε∞ in r²SCAN) are single points on those. Each supercell's energy follows the DFT code's search for lower electronic states, magnetic ones included. Forces are under 0.005 eV/Å on a 1×1×2 k-mesh that is shifted by a quarter step. The final energies and bands are on Γ-centred meshes, of 1×1×6 in r²SCAN, and 1×1×4 in HSE06 and the dielectric-dependent r²SCAN hybrid.", "search": "Classical potentials, fitted to other crystals of this sort or to this one, relaxed 9527 starts from elasticity, some after heating. DFT relaxed 4 of their low or well-known forms. The learned potential PET-MAD then relaxed 320 random leaps from the lowest, and DFT relaxed 2 of its other forms. Only neutral, stoichiometric cells of this period were tried.", "definition": "Energies are for each Å of one dislocation, as the mean of the two. The excess is over the same atoms in the perfect crystal, and depends on this cell. The core's energy is that less the array's anisotropic elastic energy, such that a lone dipole of width d along x has 2 E_core + 2 K ln(d/b). So it depends on the choice of b as the core's radius. The excess volume is the cell's over the crystal's for the same atoms, at the crystal's length along the line. It includes the change that would cancel the relaxation's leftover stress, by linear elasticity. Forms are compared by the core's energy, with r²SCAN's elastic energies in every method.", "known_errors": "This kind of calculation missed its check against measurements. Only 4 of 11 HSE06 level depths were within a factor of 1.5 (median error 61%), and those of partials in CdTe, ZnSe and GaN, which charge each other in these cells, were 680–850% too deep. r²SCAN matched 9 of 11 imaged forms, no better than guessing, missing AlN's edge and GaN's mixed core. Two spacings in CdTe were 1% and 11% too wide. Energies and bond lengths are unchecked. For the lowest forms of 12 partials and Lomer dislocations, a cell with 1.8 times the atoms changed the core's energy by 0.005 eV/Å (2%) on average, and the array's HSE06 gap by 0.05 eV (5%). Split and metallic cores can change several times as much. In 19 random cases, twice as many leaps from another seed found a lower form twice, by up to 0.015 eV/Å (4%), and once missed the first search's, by 0.07 eV/Å (12%). In 58 tests of r²SCAN, PBEsol and RPBE on small cells, these settings gave forces within 0.5% of those at 600 eV with the default cores.", "excess_energy_eV_per_ang": {"r²SCAN": 2.807, "HSE06": 2.843, "dielectric-dependent r²SCAN hybrid": 2.886}, "in_r²SCAN": {"core_energy_eV_per_ang": 1.269, "elastic_energy_eV_per_ang": 1.538, "prefactor_K_eV_per_ang": 1.076, "excess_volume_ang3_per_ang": 2.0, "crystal": {"lattice_ang": {"a": 4.356}, "stiffness_GPa": {"C11": 413, "C12": 134, "C44": 260}}}, "forms": {"energy_over_r²SCAN's_lowest_form_eV_per_ang": {"Si core: glide set, with a 5/7 ring and its core atoms paired along the line; C core: glide set, with a 5/7 ring and a single period (rings as seen along the line)": {"r²SCAN": 0.0, "HSE06": 0.0, "dielectric-dependent r²SCAN hybrid": 0.0}, "Si core: glide set, with a 5/7 ring and its core atoms paired along the line; C core: another bonding, which relaxed from the start 'glide set, with a 5/7 ring and its core atoms paired along the line' (rings as seen along the line)": {"r²SCAN": 0.017, "HSE06": -0.002, "dielectric-dependent r²SCAN hybrid": 0.016}, "another bonding, which relaxed from the start 'shuffle set, with a fivefold column'": {"r²SCAN": 0.353, "HSE06": 0.392, "dielectric-dependent r²SCAN hybrid": 0.362}}}, "Kohn_Sham_levels": {"about": "In eV above the perfect crystal's valence edge, as the potential at the atoms farthest from the cores places it, and at the mesh's k-points. Each lowest_empty_level includes any fall that r²SCAN finds on a mesh with 3×3 points across the line, which catches valleys away from Γ. They include the shifts from the array's strain. Where has_gap is false, bands overlap or are partly filled. bands has up to four filled and four empty ones that reach into the gap (in a magnetic cell each is one spin's), each as its lowest and highest level, its filling, and at its end nearest mid-gap its shares within 2.3 bonds of the C core and the Si core (where an even spread gives 0.11).", "r²SCAN": {"crystal's_gap": 1.72, "highest_filled_level": 0.38, "lowest_empty_level": 1.11, "has_gap": true, "sum_of_the_moments'_sizes_muB": 2.54}, "HSE06": {"crystal's_gap": 2.23, "highest_filled_level": 0.35, "lowest_empty_level": 1.72, "has_gap": true, "sum_of_the_moments'_sizes_muB": 2.68, "bands": [[0.12, 0.2, 1.0, 0.18, 0.1], [0.12, 0.2, 1.0, 0.18, 0.1], [0.29, 0.35, 1.0, 0.39, 0.11], [0.29, 0.35, 1.0, 0.4, 0.11], [1.72, 1.97, 0.0, 0.75, 0.01], [1.72, 1.97, 0.0, 0.75, 0.01], [1.97, 2.02, 0.0, 0.13, 0.76], [1.97, 2.02, 0.0, 0.25, 0.64]]}, "dielectric-dependent r²SCAN hybrid": {"crystal's_gap": 2.6, "highest_filled_level": 0.36, "lowest_empty_level": 2.12, "has_gap": true, "sum_of_the_moments'_sizes_muB": 2.8}}, "structure_in_r²SCAN": {"about": "z is along the line, and y normal to {111}. The atoms nearest to a core are given as element, x, y and z in Å from its middle, and Löwdin charge in e (less the cell's mean). Atoms count as bonded within 1.2 times the crystal's bond, and like ones that share no unlike neighbour within 1.22 times their covalent radii's sum and 1.4 bonds (1.5 if both lack a neighbour). A core is named after the element of most of its oddly bonded atoms.", "cell_ang": [[14.7, -15.13, -0.57], [17.47, 15.13, 0.61], [0.0, 0.0, 6.16]], "C core": {"period_ang": 3.08, "in_6.16_ang_of_line": {"rings_of_3_4_5_or_7_atoms": {}, "atoms_without_their_four_usual_neighbours": {"C bonded to 3 Si": 4, "Si bonded to 3 C": 2}}, "shortest_and_longest_bonds_ang": {"Si–C": [1.77, 2.08]}, "least_and_greatest_bond_angle_deg": [91, 130], "least_and_greatest_Voronoi_volume_percent_over_the_crystal's": [-12.2, 20.1], "electron's_potential_energy_around_it_over_the_far_atoms'_eV": -0.05, "atoms": ["C -0.02 1.27 5.72 -0.91", "C -0.02 1.27 2.64 -0.91", "C -0.58 -1.46 3.42 -0.89", "C -0.58 -1.46 0.34 -0.89", "Si 1.65 -0.90 0.67 0.98", "Si 1.65 -0.90 3.75 0.98", "Si -1.68 -0.89 4.83 0.99", "Si -1.68 -0.89 1.75 0.99", "Si -0.82 1.73 1.12 1.09", "Si -0.82 1.73 4.20 1.09", "Si 1.70 1.65 5.54 1.08", "Si 1.70 1.65 2.46 1.08", "C 2.38 0.90 0.89 -1.07", "C 2.38 0.90 3.97 -1.07", "C -2.39 0.90 4.40 -1.07", "C -2.39 0.90 1.32 -1.07", "C 2.45 -1.63 2.21 -0.99", "C 2.45 -1.63 5.29 -0.99", "Si -0.51 -3.43 3.50 0.98", "Si -0.51 -3.43 0.42 0.98"]}, "Si core": {"period_ang": 3.08, "in_6.16_ang_of_line": {"rings_of_3_4_5_or_7_atoms": {"5": 4}, "atoms_without_their_four_usual_neighbours": {"C bonded to 3 Si": 2, "Si bonded to 3 C and 1 Si": 4}}, "shortest_and_longest_bonds_ang": {"Si–C": [1.79, 2.03], "Si–Si": [2.53, 2.53]}, "least_and_greatest_bond_angle_deg": [85, 143], "least_and_greatest_Voronoi_volume_percent_over_the_crystal's": [-8.0, 31.8], "electron's_potential_energy_around_it_over_the_far_atoms'_eV": 0.01, "atoms": ["C -1.31 -0.37 5.35 -0.91", "C -1.31 -0.37 2.27 -0.91", "Si -1.84 0.42 0.75 1.05", "Si -1.84 0.42 3.83 1.05", "Si 1.90 0.16 3.09 0.73", "Si 1.90 0.16 0.01 0.73", "Si 0.85 -2.11 0.36 0.83", "Si 0.85 -2.11 3.44 0.83", "C 1.48 2.10 2.80 -0.94", "C 1.48 2.10 5.88 -0.94", "C -1.45 2.28 0.91 -1.01", "C -1.45 2.28 3.99 -1.01", "Si -1.62 -2.17 5.20 1.09", "Si -1.62 -2.17 2.12 1.09", "Si 0.48 2.76 1.16 0.98", "Si 0.48 2.76 4.24 0.98", "C -0.84 -2.81 0.55 -1.08", "C -0.84 -2.81 3.63 -1.08", "C 2.94 -0.28 4.67 -1.01", "C 2.94 -0.28 1.59 -1.01", "C 1.65 -2.80 1.89 -1.05", "C 1.65 -2.80 4.97 -1.05"]}}, "run_times": ["r²SCAN relaxations of a clean dipole's atoms and cell, in the DFT code, 3 runs (288 atoms): 1,014 to 2,202 s each on 8 vCPUs (AMD EPYC).", "r²SCAN band edges of a clean dipole, in the DFT code, 2 runs (288 atoms): 56 to 78 s each on 16 vCPUs (AMD EPYC).", "r²SCAN band edges of a clean dipole, in the DFT code (288 atoms): 29 s on one H100.", "r²SCAN single point of a clean dipole, with a search for lower electronic states, in the DFT code (288 atoms): 616 s on 8 vCPUs (AMD EPYC).", "HSE06 single point of a clean dipole, with a search for lower electronic states, in the DFT code (288 atoms): 25 s on one H200.", "dielectric-dependent r²SCAN hybrid single point of a clean dipole, with a search for lower electronic states, in the DFT code (288 atoms): 32 s on one H200.", "a search for other forms of the cores, with the learned potential PET-MAD, 2 runs (288 atoms): 503 to 779 s each on 16 vCPUs (AMD EPYC, Intel Xeon).", "r²SCAN single point of the perfect supercell, with a search for lower electronic states, in the DFT code (288 atoms): 140 s on 8 vCPUs (AMD EPYC).", "HSE06 single point of the perfect supercell, with a search for lower electronic states, in the DFT code (288 atoms): 17 s on one H100.", "dielectric-dependent r²SCAN hybrid single point of the perfect supercell, with a search for lower electronic states, in the DFT code (288 atoms): 25 s on one H200."]}